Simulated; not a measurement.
{"series": "Reactions of Pt(CH3)2(CO)2 in the gas: oxidative addition", "what_changes": "the other molecule", "about": "These values are gathered from the members' own records, and the series may have further members that aren't given here. A pair of members is compared in the methods that have both. The methods disagree on it if two put it in opposite orders, each by more than any stated margin, and it's otherwise too close to tell if one is within that margin. Signs are counted likewise. A percentage is null where the mean size is within the margin. Agreement between methods doesn't show that they're right.", "quantities": [{"quantity": "the reaction's enthalpy at 298 K, in kJ/mol", "methods_and_checks": ["Single points in def2-TZVPD in PySCF, on ωB97X-D3(BJ) structures (or in a few cases ωB97X-V's) that the learned potential OrbMol-v2 proposed, with harmonic thermal terms. Each is one reaction of free molecules in the gas, which was listed by rule, and the pair may react faster in another way. Against measurements on small molecules, ωB97M-V missed three of our five marks. Its reaction enthalpies are off by 7 kJ/mol on average (8%) in 27 cases with no transition metal, which passed, and by 20 (24%) in 14 with one, which missed. Its 16 rates of abstraction are off threefold on average, which passed. Its 12 other rates are off twentyfold, and their changes between like cases by 106%, which missed. The worst are its only two of transition metals: Ti(NMe2)4 with NH3 is ten million times too slow, for no known reason, and Fe(CO)4 with H2, which changes spin, 20,000 times too fast. Its 20 activation energies are off by 7 kJ/mol (42%), which missed. In that order CCSD(T), which lacks that Ti case, is off by 6%, 16%, elevenfold, eightfold and 21%. Four more cases have no calculated rate. Nearly all the rates are of silanes and germanes, and none is of Mo, W, Ru, Rh or Ir, nor of an exchange between centres, a silylation, an addition to an oxo or a transfer of O."], "members": [{"member": "Pt(CH3)2(CO)2 + CH3CH2I → Pt(C2H5)(CH3)2I(CO)2", "note": "Its own record has doubts.", "ωB97M-V": -6.9, "PW6B95-D3(BJ)": 0.5, "PBE0-D3(BJ)": -3.9, "r²SCAN-D4": -7.8}, {"member": "Pt(CH3)2(CO)2 + CH3OH → PtH(CH3O)(CH3)2(CO)2", "note": "Its own record has doubts.", "ωB97M-V": 125.8, "PW6B95-D3(BJ)": 136.3, "PBE0-D3(BJ)": 132.2, "r²SCAN-D4": 111.4}, {"member": "Pt(CH3)2(CO)2 + CH4 → PtH(CH3)3(CO)2", "note": "Its own record has doubts.", "ωB97M-V": 141.9, "PW6B95-D3(BJ)": 155.2, "PBE0-D3(BJ)": 141.1, "r²SCAN-D4": 134.2}, {"member": "Pt(CH3)2(CO)2 + Cl2 → Pt(CH3)2Cl2(CO)2", "ωB97M-V": -152.7, "PW6B95-D3(BJ)": -141.2, "PBE0-D3(BJ)": -140.9, "r²SCAN-D4": -152.6}, {"member": "Pt(CH3)2(CO)2 + GeH4 → PtH(GeH3)(CH3)2(CO)2", "note": "Its own record has doubts.", "ωB97M-V": 24.3, "PW6B95-D3(BJ)": 34.5, "PBE0-D3(BJ)": 19.9, "r²SCAN-D4": 19.6}, {"member": "Pt(CH3)2(CO)2 + H2 → PtH2(CH3)2(CO)2", "note": "Its own record has doubts.", "ωB97M-V": 65.3, "PW6B95-D3(BJ)": 79.8, "PBE0-D3(BJ)": 64.4, "r²SCAN-D4": 61.8}, {"member": "Pt(CH3)2(CO)2 + H2O → PtH(CH3)2(OH)(CO)2", "note": "Its own record has doubts.", "ωB97M-V": 134.0, "PW6B95-D3(BJ)": 145.5, "PBE0-D3(BJ)": 142.3, "r²SCAN-D4": 123.9}, {"member": "Pt(CH3)2(CO)2 + HBr → PtH(CH3)2Br(CO)2", "note": "Its own record has doubts.", "ωB97M-V": -3.9, "PW6B95-D3(BJ)": 5.4, "PBE0-D3(BJ)": -0.4, "r²SCAN-D4": -5.5}, {"member": "Pt(CH3)2(CO)2 + HCl → PtH(CH3)2Cl(CO)2", "note": "Its own record has doubts.", "ωB97M-V": 18.5, "PW6B95-D3(BJ)": 28.9, "PBE0-D3(BJ)": 24.1, "r²SCAN-D4": 15.8}, {"member": "Pt(CH3)2(CO)2 + HI → PtH(CH3)2I(CO)2", "note": "Its own record has doubts.", "ωB97M-V": -17.9, "PW6B95-D3(BJ)": -10.7, "PBE0-D3(BJ)": -18.1, "r²SCAN-D4": -19.3}, {"member": "Pt(CH3)2(CO)2 + N2H4 → Pt(CH3)2(NH2)2(CO)2", "ωB97M-V": 59.2, "PW6B95-D3(BJ)": 65.9, "PBE0-D3(BJ)": 61.3, "r²SCAN-D4": 33.1}, {"member": "Pt(CH3)2(CO)2 + NH3 → PtH(CH3)2(NH2)(CO)2", "note": "Its own record has doubts.", "ωB97M-V": 152.5, "PW6B95-D3(BJ)": 163.9, "PBE0-D3(BJ)": 155.5, "r²SCAN-D4": 142.6}, {"member": "Pt(CH3)2(CO)2 + Si2H6 → Pt(SiH3)2(CH3)2(CO)2", "note": "Its own record has doubts.", "ωB97M-V": -29.7, "PW6B95-D3(BJ)": -10.1, "PBE0-D3(BJ)": -16.0, "r²SCAN-D4": -9.7}, {"member": "Pt(CH3)2(CO)2 + SiH2Cl2 → Pt(SiH2Cl)(CH3)2Cl(CO)2", "note": "Its own record has doubts.", "ωB97M-V": 47.8, "PW6B95-D3(BJ)": 57.6, "PBE0-D3(BJ)": 50.8, "r²SCAN-D4": 52.0}, {"member": "Pt(CH3)2(CO)2 + SiH2Cl2 → PtH(SiHCl2)(CH3)2(CO)2", "note": "Its own record has doubts.", "ωB97M-V": 5.2, "PW6B95-D3(BJ)": 21.1, "PBE0-D3(BJ)": 8.4, "r²SCAN-D4": 11.5}, {"member": "Pt(CH3)2(CO)2 + SiH4 → PtH(SiH3)(CH3)2(CO)2", "note": "Its own record has doubts.", "ωB97M-V": 24.5, "PW6B95-D3(BJ)": 39.3, "PBE0-D3(BJ)": 25.7, "r²SCAN-D4": 26.7}], "agreement": {"margin": 4.0, "all methods": {"on_each_member's_sign": {"agree": 14, "disagree": 1, "too_close_to_tell": 1}, "on_each_pair's_order": {"agree": 111, "disagree": 3, "too_close_to_tell": 6}}, "PW6B95-D3(BJ) against ωB97M-V": {"on_each_member's_sign": {"agree": 14, "disagree": 0, "too_close_to_tell": 2}, "on_each_pair's_order": {"agree": 117, "disagree": 0, "too_close_to_tell": 3}, "mean_difference": 11.5, "mean_absolute_difference_as_percent_of_the_mean_size": 18.2, "mean_absolute_difference_in_changes_between_members_as_percent_of_their_mean_size": 4.5}, "PBE0-D3(BJ) against ωB97M-V": {"on_each_member's_sign": {"agree": 14, "disagree": 0, "too_close_to_tell": 2}, "on_each_pair's_order": {"agree": 113, "disagree": 1, "too_close_to_tell": 6}, "mean_difference": 3.66, "mean_absolute_difference_as_percent_of_the_mean_size": 7.0, "mean_absolute_difference_in_changes_between_members_as_percent_of_their_mean_size": 6.0}, "r²SCAN-D4 against ωB97M-V": {"on_each_member's_sign": {"agree": 15, "disagree": 0, "too_close_to_tell": 1}, "on_each_pair's_order": {"agree": 114, "disagree": 2, "too_close_to_tell": 4}, "mean_difference": -3.14, "mean_absolute_difference_as_percent_of_the_mean_size": 11.5, "mean_absolute_difference_in_changes_between_members_as_percent_of_their_mean_size": 12.4}}}, {"quantity": "the enthalpy of the fastest path's highest saddle over the free reactants at 298 K, in kJ/mol", "methods_and_checks": ["Single points in def2-TZVPD in PySCF, on ωB97X-D3(BJ) structures (or in a few cases ωB97X-V's) that the learned potential OrbMol-v2 proposed, with harmonic thermal terms. Each is one reaction of free molecules in the gas, which was listed by rule, and the pair may react faster in another way. Against measurements on small molecules, ωB97M-V missed three of our five marks. Its reaction enthalpies are off by 7 kJ/mol on average (8%) in 27 cases with no transition metal, which passed, and by 20 (24%) in 14 with one, which missed. Its 16 rates of abstraction are off threefold on average, which passed. Its 12 other rates are off twentyfold, and their changes between like cases by 106%, which missed. The worst are its only two of transition metals: Ti(NMe2)4 with NH3 is ten million times too slow, for no known reason, and Fe(CO)4 with H2, which changes spin, 20,000 times too fast. Its 20 activation energies are off by 7 kJ/mol (42%), which missed. In that order CCSD(T), which lacks that Ti case, is off by 6%, 16%, elevenfold, eightfold and 21%. Four more cases have no calculated rate. Nearly all the rates are of silanes and germanes, and none is of Mo, W, Ru, Rh or Ir, nor of an exchange between centres, a silylation, an addition to an oxo or a transfer of O."], "members": [{"member": "Pt(CH3)2(CO)2 + CH3CH2I → Pt(C2H5)(CH3)2I(CO)2", "note": "Its own record has doubts.", "ωB97M-V": 199.1, "PW6B95-D3(BJ)": 188.6, "PBE0-D3(BJ)": 190.4, "r²SCAN-D4": 179.7}, {"member": "Pt(CH3)2(CO)2 + CH3OH → PtH(CH3O)(CH3)2(CO)2", "note": "Its own record has doubts.", "ωB97M-V": 280.8, "PW6B95-D3(BJ)": 281.4, "PBE0-D3(BJ)": 269.7, "r²SCAN-D4": 240.0}, {"member": "Pt(CH3)2(CO)2 + CH4 → PtH(CH3)3(CO)2", "note": "Its own record has doubts.", "ωB97M-V": 230.4, "PW6B95-D3(BJ)": 241.2, "PBE0-D3(BJ)": 225.3, "r²SCAN-D4": 219.3}, {"member": "Pt(CH3)2(CO)2 + GeH4 → PtH(GeH3)(CH3)2(CO)2", "note": "Its own record has doubts.", "ωB97M-V": 81.9, "PW6B95-D3(BJ)": 88.3, "PBE0-D3(BJ)": 77.2, "r²SCAN-D4": 77.9}, {"member": "Pt(CH3)2(CO)2 + H2 → PtH2(CH3)2(CO)2", "note": "Its own record has doubts.", "ωB97M-V": 107.5, "PW6B95-D3(BJ)": 122.4, "PBE0-D3(BJ)": 105.2, "r²SCAN-D4": 105.4}, {"member": "Pt(CH3)2(CO)2 + H2O → PtH(CH3)2(OH)(CO)2", "note": "Its own record has doubts.", "ωB97M-V": 288.4, "PW6B95-D3(BJ)": 289.5, "PBE0-D3(BJ)": 277.9, "r²SCAN-D4": 251.0}, {"member": "Pt(CH3)2(CO)2 + HBr → PtH(CH3)2Br(CO)2", "note": "Its own record has doubts.", "ωB97M-V": 107.4, "PW6B95-D3(BJ)": 105.1, "PBE0-D3(BJ)": 97.5, "r²SCAN-D4": 89.3}, {"member": "Pt(CH3)2(CO)2 + HCl → PtH(CH3)2Cl(CO)2", "note": "Its own record has doubts.", "ωB97M-V": 168.1, "PW6B95-D3(BJ)": 167.2, "PBE0-D3(BJ)": 155.3, "r²SCAN-D4": 139.0}, {"member": "Pt(CH3)2(CO)2 + HI → PtH(CH3)2I(CO)2", "note": "Its own record has doubts.", "ωB97M-V": 79.2, "PW6B95-D3(BJ)": 74.8, "PBE0-D3(BJ)": 66.1, "r²SCAN-D4": 61.6}, {"member": "Pt(CH3)2(CO)2 + NH3 → PtH(CH3)2(NH2)(CO)2", "note": "Its own record has doubts.", "ωB97M-V": 277.6, "PW6B95-D3(BJ)": 281.3, "PBE0-D3(BJ)": 265.8, "r²SCAN-D4": 249.2}, {"member": "Pt(CH3)2(CO)2 + Si2H6 → Pt(SiH3)2(CH3)2(CO)2", "note": "Its own record has doubts.", "ωB97M-V": 82.1, "PW6B95-D3(BJ)": 81.6, "PBE0-D3(BJ)": 79.0, "r²SCAN-D4": 82.6}, {"member": "Pt(CH3)2(CO)2 + SiH2Cl2 → Pt(SiH2Cl)(CH3)2Cl(CO)2", "note": "Its own record has doubts.", "ωB97M-V": 159.6, "PW6B95-D3(BJ)": 155.9, "PBE0-D3(BJ)": 148.9, "r²SCAN-D4": 145.2}, {"member": "Pt(CH3)2(CO)2 + SiH2Cl2 → PtH(SiHCl2)(CH3)2(CO)2", "note": "Its own record has doubts.", "ωB97M-V": 72.8, "PW6B95-D3(BJ)": 77.9, "PBE0-D3(BJ)": 68.2, "r²SCAN-D4": 71.7}, {"member": "Pt(CH3)2(CO)2 + SiH4 → PtH(SiH3)(CH3)2(CO)2", "note": "Its own record has doubts.", "ωB97M-V": 83.1, "PW6B95-D3(BJ)": 89.2, "PBE0-D3(BJ)": 77.5, "r²SCAN-D4": 78.7}], "agreement": {"margin": 4.0, "all methods": {"on_each_member's_sign": {"agree": 14, "disagree": 0}, "on_each_pair's_order": {"agree": 79, "disagree": 3, "too_close_to_tell": 9}}, "PW6B95-D3(BJ) against ωB97M-V": {"on_each_member's_sign": {"agree": 14, "disagree": 0}, "on_each_pair's_order": {"agree": 81, "disagree": 0, "too_close_to_tell": 10}, "mean_difference": 1.89, "mean_absolute_difference_as_percent_of_the_mean_size": 3.2, "mean_absolute_difference_in_changes_between_members_as_percent_of_their_mean_size": 8.0}, "PBE0-D3(BJ) against ωB97M-V": {"on_each_member's_sign": {"agree": 14, "disagree": 0}, "on_each_pair's_order": {"agree": 82, "disagree": 0, "too_close_to_tell": 9}, "mean_difference": -8.14, "mean_absolute_difference_as_percent_of_the_mean_size": 5.1, "mean_absolute_difference_in_changes_between_members_as_percent_of_their_mean_size": 4.6}, "r²SCAN-D4 against ωB97M-V": {"on_each_member's_sign": {"agree": 14, "disagree": 0}, "on_each_pair's_order": {"agree": 80, "disagree": 2, "too_close_to_tell": 9}, "mean_difference": -16.2, "mean_absolute_difference_as_percent_of_the_mean_size": 10.3, "mean_absolute_difference_in_changes_between_members_as_percent_of_their_mean_size": 16.8}}}]}